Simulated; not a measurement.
{"formula": "UTeO6", "space_group": "P2_1/c", "property": "elastic stiffness", "method": {"name": "r²SCAN, from the stresses under strains of about 1% with the atoms relaxed, at 0 K", "program": "dft", "known_error": "In our tests of r²SCAN on semiconductors and insulators without moments, the bulk modulus was typically 6% from the measured one (167 crystals), and the shear modulus 4%, mostly too high (57)."}, "notes": ["The constants are the independent ones, in Voigt's notation, with x along a and y in the plane of a and b.", "The first three moduli are a polycrystal's, as Hill's means of Reuss's and Voigt's bounds, and they give the sound speeds and the Debye temperature. The hydrostatic bulk modulus is a single crystal's, in the limit of zero pressure. The minimum conductivity is Cahill's estimate of what vibrations alone would carry in the same solid fully disordered, at high temperature, and isn't the crystal's.", "An elastically stable crystal can still have unstable vibrations.", "The values leave out spin–orbit coupling.", "The remaining notes are on the crystal's structure and ground state.", "Where empty 5f levels set the gap, that in r²SCAN can be far narrower than a hybrid functional's, and we haven't tested it against measurement.", "With spin–orbit coupling a gap in r²SCAN is usually too narrow, so it needn't be nearer the real one than the gap without."], "caution": "Some of these results are doubtful; see the notes after them.", "values": {"bulk_modulus_GPa": 44.3, "shear_modulus_GPa": 59.6, "young_modulus_GPa": 123, "poisson_ratio": 0.04, "elastically_stable": true, "elastic_constants_GPa": {"C11": 99.6, "C12": 40.2, "C13": -50.0, "C22": 127, "C23": -6.1, "C33": 222, "C44": 33.6, "C55": 37.8, "C66": 127, "C15": 2.6, "C25": 2.0, "C35": -3.4, "C46": 1.9}, "density_g_per_cm3": 6.52, "hydrostatic_bulk_modulus_GPa": 42.3, "bulk_modulus_bounds_GPa": [42.3, 46.4], "shear_modulus_bounds_GPa": [48.5, 70.6], "universal_anisotropy_index": 2.4, "bulk_over_shear_modulus": 0.74, "young_moduli_along_x_y_z_GPa": [76.4, 110, 195], "linear_compressibilities_along_x_y_z_per_TPa": [11.9, 4.46, 7.29], "longitudinal_sound_speed_km_per_s": 4.36, "transverse_sound_speed_km_per_s": 3.02, "mean_sound_speed_km_per_s": 3.29, "debye_temperature_K": 399, "minimum_lattice_thermal_conductivity_W_per_m_K": 0.96}, "structure": {"cell": {"a": 5.434, "b": 5.569, "c": 9.481, "beta": 124.93}, "sites": [["U", "2a", 0, 0, 0], ["Te", "2d", 0.5, 0, 0.5], ["O", "4e", 0.1803, 0.0108, 0.2601], ["O", "4e", 0.2626, 0.7047, 0.0401], ["O", "4e", 0.3374, 0.2244, 0.0395]], "relaxed_in": "r²SCAN", "starting_structure": "a guess, made by putting other elements into another crystal's structure, and relaxing or resizing it with learned potentials"}, "ground_state": {"method": "r²SCAN", "program": "dft", "energy_above_hull_meV_per_atom": 0, "magnetic_order": "none"}, "notes_on_the_results": {"notes": ["The crystal is so anisotropic that its polycrystal's shear modulus, and what follows from that, is only a rough guide."]}, "run_times": {"this_property": ["r²SCAN relaxation in a fixed cell for the elastic constants, 9 runs (16 atoms, 72 k-points): from 4 s (1 step) to 19 s (4 steps) on 16 vCPUs, summing to 91 s."]}}